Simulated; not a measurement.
{"formula": "Ti5AlSb3", "space_group": "P6_3/mcm", "property": "plasma frequency and Fermi velocity", "method": {"name": "r²SCAN", "program": "The DFT code and BoltzTraP2 26.3.1", "known_error": "In our tests on 28 metals, its plasma frequencies missed the measured ones by 13% in the median and were mostly too high, most of all in the magnets Fe and FeSn, at 1.7 and 2.6 times the measured."}, "notes": ["BoltzTraP2 interpolated the bands from 884 irreducible k-points. The sums over the Fermi surface are at 300 K, without spin–orbit coupling. The plasma frequency is Drude's, unscreened. All electrons are taken to have one mean free path λ, which isn't calculated. Correlations that make electrons heavier are left out."], "structure": {"cell": {"a": 8.22, "c": 5.507}, "sites": [["Ti", "4d", "1/3", "2/3", 0], ["Ti", "6g", 0.2723, 0, 0.25], ["Al", "2b", 0, 0, 0], ["Sb", "6g", 0.6139, 0, 0.25]], "relaxed_in": "r²SCAN", "starting_structure": "a guess, made by putting other elements into another crystal's structure, and relaxing or resizing it with learned potentials"}, "values": {"plasma_frequency_eV": 2.01, "rms_fermi_velocity_1e5_m_per_s": 2.12, "resistivity_times_mean_free_path_1e-16_ohm_m2": 28.6, "lowest_plasma_frequency_eV": 1.95, "highest_plasma_frequency_eV": 2.12, "resistivity_times_mean_free_path_along_best_axis_1e-16_ohm_m2": 28.5, "resistivity_times_mean_free_path_along_worst_axis_1e-16_ohm_m2": 28.6}, "ground_state": {"method": "r²SCAN", "program": "dft", "energy_above_hull_meV_per_atom": 0, "magnetic_order": "none"}, "notes_on_the_results": {"notes": ["The plasma frequency is 1.95 eV in the ab plane and 2.12 along c, with a root mean square of 2.01. On their own k-mesh, these sums have 0.62 states per eV and atom at the Fermi level.", "The resistivity times λ is 28.6 × 10⁻¹⁶ Ω m² in the ab plane and 28.5 along c, with a harmonic mean of 28.6."]}, "run_times": {"this_property": ["r²SCAN single point with band energies, 9 runs (18 atoms, 175 k-points): from 13 s (bands at 70 k-points) to 65 s (bands at 884 k-points) on 16 vCPUs (AMD EPYC), summing to 5.0 min.", "BoltzTraP2, band interpolation and Boltzmann transport, 5 runs (18 atoms): from 2 s (9 bands, 35 irreducible k-points) to 9 s (10 bands, 884 irreducible k-points) on 4 vCPUs (Intel Xeon), summing to 19 s.", "Together these used 82 vCPU-minutes."]}}